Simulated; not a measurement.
{"subject": "Diffusion of Mo along the Σ5 (001) twist boundary of Rh (fcc)", "series": ["Solutes and the host's own atoms diffusing along the Σ5 (001) twist boundary of Rh (fcc), in which the moving element changes", "Diffusion of Mo along grain boundaries of Rh (fcc), in which the boundary changes", "Diffusion of Mo along the Σ5 (001) twist boundary of metals, in which the host changes"], "method": "Plane-wave PAW r²SCAN, at a cutoff of 450 eV, with no spin–orbit coupling, zero-point energy, tunnelling or entropy. The periodic cell has 150 sites and one defect, 8.5 Å from its images. Its size is fixed, as are the atoms at its second boundary, 13.6 Å away on one side and 15.4 Å on the other side. The perfect crystal's cell has 108 sites, and meshes that are about as dense. A learned potential proposed the defect's forms and the hops between them, some of several atoms at once, within about 4.5 Å of the boundary. An optimiser of ours then relaxed on r²SCAN's forces the forms that might be lowest, and the forms and saddles of the lowest routes, aiming at 0.03 eV/Å, on 5 k-points and with a Gaussian smearing of 0.25 eV. Those runs had no spin. It passed by those of the host's hops that the potential, corrected by the case's DFT results, put about 0.3 eV or more under their route's top. Hops in which atoms pass from site to site in a ring round the cell were left out. Each relaxed hop was traced from end to end, in steps that move no atom by more than about 1 Å, so a short one may have no points but its ends and its top. No frequencies were calculated. Each energy is a single point on 27 k-points, with a search for lower electronic states, extrapolated from a smearing of 0.15 eV. There the program solves a few k-points and interpolates to the rest, and the search's trials take a coarser mesh. The other methods are such single points on r²SCAN's deciding structures, on 27 k-points, scaled to their own volume of Rh: PBEsol (360 eV, lengths × 0.9943) and RPBE (360 eV, lengths × 1.0142). Lengths, charges and moments are r²SCAN's. A route is a chain of hops that carries Mo on without end, at least partly along the named direction, and its migration barrier is its highest point over that defect's lowest form. A guest and its vacancy or extra atom travel together, within about half the cell's width, so routes on which they part are left out. Each activation energy counts from the lowest state in its own cell, so where the boundary binds the mover it can have a higher one than the crystal and still carry more. An activation energy adds the cost of forming that defect from the lowest state of Mo in the same cell, with the host's atoms taken from or given to the perfect crystal.", "known_errors": "In random cases without a gap, a second search, twice as hard and on another potential, changed the easiest direction's value by 0.03 eV on average (2% of the mean value), and by over 0.1 eV in 4 of 32, and the other direction's by 0.02 eV on average (1% of the mean value), and by over 0.1 eV in 3 of 32. In tests, mostly of metals' grain boundaries, a new search in a cell of about twice the area changed the easiest direction's value by 0.15 eV on average (8% of the mean value), and by over 0.1 eV in 7 of 12, and the other direction's by 0.13 eV on average (6% of the mean value), and by over 0.1 eV in 3 of 11. One ordered boundary or interface at 0 K isn't a real one, which is more disordered and has many routes.", "lab_check": "This sort missed its lab check, of activation energies in metals. Differences between guests in one metal were off by 0.41 eV, or 148% of their measured size. Differences between metals' self-diffusion were off by 0.50 eV, or 54% of their measured size. Most guests' measurements are of the triple product, which includes segregation, and were compared with the route's top over the guest in the perfect crystal. The median of three of our higher-energy boundaries stood for a polycrystal. Each was taken in its easiest direction, though a real polycrystal needs the harder ones too.", "clean_boundary": {"method": "r²SCAN", "crystal": "fcc", "sigma": 5, "disorientation_deg": 36.87, "energy_J_m2": 1.203, "excess_volume_A": 0.25, "work_of_separation_J_m2": 4.09, "roomiest_hole_radius_A": 2.0, "roomiest_hole_radius_in_the_bulk_A": 1.9, "repeat_in_coincidence_cells": 1, "found_by": "A search of 1,241 trials on interatomic potentials, ranked by the learned PET-MAD, varied the grains' slide, the boundary's number of atoms and its repeat, at the crystal's composition. r²SCAN relaxed the lowest candidates, and this is the lowest of those that ended soundly, or the simplest that ties with it. Another form lies within 3% of its energy."}, "in_the_perfect_crystal": [{"defect": "Mo on a site", "searched": {"PET-MAD": {"starts": 5, "forms": 1}, "r²SCAN": {"forms": 1}}, "forms": [{"form": "A", "Mo": {"neighbours_A": {"Rh": [2.67, 2.67, 2.67, 2.67, 2.67, 2.67, 2.67, 2.67, 2.67, 2.67, 2.67, 2.67]}, "next_atom_beyond_those_A": 3.8, "Voronoi_volume_A3": 13.5, "from_the_nearest_Rh_site_A": 0.0, "Bader_charge_e": 1.08}, "over_the_lowest_form_eV": {"r²SCAN": 0.0}}], "lowest_form_over_the_lowest_state_of_Mo_here_eV": {"r²SCAN": 0.0, "PBEsol": 0.0, "RPBE": 0.0}}, {"defect": "Mo in place of Rh, with one Rh vacancy", "searched": {"PET-MAD": {"starts": 20, "forms": 6, "paths": 12}, "r²SCAN": {"forms": 3, "paths": 2}}, "forms": [{"form": "A", "Mo": {"neighbours_A": {"Rh": [2.65, 2.65, 2.65, 2.65, 2.67, 2.67, 2.68, 2.69, 2.69, 2.69, 2.69, 2.72]}, "next_atom_beyond_those_A": 3.77, "Voronoi_volume_A3": 13.5, "from_the_nearest_Rh_site_A": 0.04, "Bader_charge_e": 1.09}, "emptiest_Rh_site_before_it_was_emptied": {"neighbours_A": {"Rh": [2.69, 2.69, 2.69, 2.69, 2.69, 2.69, 2.69, 2.69, 2.69, 2.69, 2.69, 2.69]}, "next_atom_beyond_those_A": 3.8, "Voronoi_volume_A3": 13.7}, "nearest_atom_to_that_site_now_A": 2.64, "Mo_to_that_A": 5.33, "over_the_lowest_form_eV": {"r²SCAN": 0.0}}, {"form": "B", "Mo": {"neighbours_A": {"Rh": [2.67, 2.67, 2.67, 2.67, 2.67, 2.67, 2.67, 2.67, 2.67, 2.67, 2.67, 2.68]}, "next_atom_beyond_those_A": 3.8, "Voronoi_volume_A3": 13.5, "from_the_nearest_Rh_site_A": 0.0, "Bader_charge_e": 1.09}, "emptiest_Rh_site_before_it_was_emptied": {"neighbours_A": {"Rh": [2.69, 2.69, 2.69, 2.69, 2.69, 2.69, 2.69, 2.69, 2.69, 2.69, 2.69, 2.69]}, "next_atom_beyond_those_A": 3.8, "Voronoi_volume_A3": 13.7}, "nearest_atom_to_that_site_now_A": 2.63, "Mo_to_that_A": 7.11, "over_the_lowest_form_eV": {"r²SCAN": 0.04}}, {"form": "C", "Mo": {"neighbours_A": {"Rh": [2.62, 2.62, 2.62, 2.62, 2.67, 2.67, 2.68, 2.7, 2.7, 2.7, 2.7]}, "next_atom_beyond_those_A": 3.74, "Voronoi_volume_A3": 14.3, "from_the_nearest_Rh_site_A": 0.05, "Bader_charge_e": 1.08}, "emptiest_Rh_site_before_it_was_emptied": {"neighbours_A": {"Rh": [2.69, 2.69, 2.69, 2.69, 2.69, 2.69, 2.69, 2.69, 2.69, 2.69, 2.69, 2.69]}, "next_atom_beyond_those_A": 3.8, "Voronoi_volume_A3": 13.7}, "nearest_atom_to_that_site_now_A": 2.63, "Mo_to_that_A": 2.64, "over_the_lowest_form_eV": {"r²SCAN": 0.15}}], "lowest_form_over_the_lowest_state_of_Mo_here_eV": {"r²SCAN": 1.73, "PBEsol": 1.97, "RPBE": 1.63}, "main_hops": [{"hop": 1, "between_forms": ["C", "C"], "atoms_that_move_A": [["Mo", 2.59]], "Mo_at_the_top": {"neighbours_A": {"Rh": [2.42, 2.42, 2.42, 2.43, 2.91, 2.91, 2.93, 2.93]}, "next_atom_beyond_those_A": 3.53, "Voronoi_volume_A3": 16.9, "Bader_charge_e": 1.09}, "top_over_its_two_ends_eV": {"r²SCAN": [2.05, 2.05]}, "top_over_the_lowest_form_eV": {"r²SCAN": 2.2}}], "lowest_route_in_any_direction": {"hops_in_a_repeat": 4, "repeat_A": 2.69, "highest_hop": 1, "migration_barrier_eV": {"r²SCAN": 2.2, "PBEsol": 2.26, "RPBE": 2.06}}}, {"defect": "Mo as an interstitial, or on a site beside an interstitial Rh atom", "not_calculated": "The learned potential put this defect's forms, and any routes that it found, over 1 eV above another's."}], "at_the_boundary": [{"defect": "Mo on a site", "searched": {"PET-MAD": {"starts": 36, "forms": 20}, "r²SCAN": {"forms": 9}}, "forms": [{"form": "A", "Mo": {"height_A": 2.9, "neighbours_A": {"Rh": [2.6, 2.6, 2.61, 2.63, 2.66, 2.67, 2.7, 2.71, 2.72, 2.72, 2.73, 2.74]}, "next_atom_beyond_those_A": 3.76, "Voronoi_volume_A3": 13.5, "from_the_nearest_Rh_site_A": 0.07, "Bader_charge_e": 1.09}, "over_the_lowest_form_eV": {"r²SCAN": 0.0}}], "lowest_form_over_the_lowest_state_of_Mo_here_eV": {"r²SCAN": 0.0, "PBEsol": 0.0, "RPBE": 0.0}}, {"defect": "Mo in place of Rh, with one Rh vacancy", "searched": {"PET-MAD": {"starts": 292, "forms": 344, "paths": 659}, "r²SCAN": {"forms": 44, "paths": 22, "further_tops_looked_at": 18}}, "forms": [{"form": "A", "Mo": {"height_A": 0.77, "neighbours_A": {"Rh": [2.47, 2.48, 2.5, 2.57, 2.65, 2.71, 2.73, 2.76, 2.84, 3.16]}, "next_atom_beyond_those_A": 3.6, "Voronoi_volume_A3": 15.3, "from_the_nearest_Rh_site_A": 1.33, "Bader_charge_e": 1.09}, "emptiest_Rh_site_before_it_was_emptied": {"height_A": 1.15, "neighbours_A": {"Rh": [2.46, 2.63, 2.64, 2.64, 2.65, 2.66, 2.66, 2.7, 2.72, 2.78]}, "next_atom_beyond_those_A": 3.43, "Voronoi_volume_A3": 14.5}, "nearest_atom_to_that_site_now_A": 1.52, "Mo_to_that_A": 1.52, "over_the_lowest_form_eV": {"r²SCAN": 0.0}}, {"form": "B", "Mo": {"height_A": 0.77, "neighbours_A": {"Rh": [2.47, 2.48, 2.51, 2.57, 2.65, 2.72, 2.73, 2.75, 2.84, 3.17]}, "next_atom_beyond_those_A": 3.61, "Voronoi_volume_A3": 15.3, "from_the_nearest_Rh_site_A": 1.32, "Bader_charge_e": 1.09}, "emptiest_Rh_site_before_it_was_emptied": {"height_A": 1.15, "neighbours_A": {"Rh": [2.46, 2.63, 2.64, 2.64, 2.65, 2.66, 2.66, 2.7, 2.72, 2.78]}, "next_atom_beyond_those_A": 3.42, "Voronoi_volume_A3": 14.5}, "nearest_atom_to_that_site_now_A": 1.53, "Mo_to_that_A": 1.53, "over_the_lowest_form_eV": {"r²SCAN": 0.0}}, {"form": "C", "Mo": {"height_A": 0.77, "neighbours_A": {"Rh": [2.47, 2.48, 2.51, 2.57, 2.66, 2.72, 2.73, 2.75, 2.85, 3.17]}, "next_atom_beyond_those_A": 3.62, "Voronoi_volume_A3": 15.3, "from_the_nearest_Rh_site_A": 1.33, "Bader_charge_e": 1.09}, "emptiest_Rh_site_before_it_was_emptied": {"height_A": 1.15, "neighbours_A": {"Rh": [2.46, 2.63, 2.64, 2.64, 2.65, 2.66, 2.66, 2.7, 2.73, 2.78]}, "next_atom_beyond_those_A": 3.42, "Voronoi_volume_A3": 14.5}, "nearest_atom_to_that_site_now_A": 1.51, "Mo_to_that_A": 1.51, "over_the_lowest_form_eV": {"r²SCAN": 0.02}}, {"form": "D", "Mo": {"height_A": 1.14, "neighbours_A": {"Rh": [2.43, 2.57, 2.59, 2.61, 2.62, 2.62, 2.66, 2.76, 2.81, 3.1]}, "next_atom_beyond_those_A": 3.67, "Voronoi_volume_A3": 15.1, "from_the_nearest_Rh_site_A": 0.11, "Bader_charge_e": 1.06}, "emptiest_Rh_site_before_it_was_emptied": {"height_A": 1.15, "neighbours_A": {"Rh": [2.46, 2.63, 2.64, 2.64, 2.65, 2.66, 2.66, 2.7, 2.72, 2.78]}, "next_atom_beyond_those_A": 3.42, "Voronoi_volume_A3": 14.5}, "nearest_atom_to_that_site_now_A": 1.56, "Mo_to_that_A": 2.61, "host_atoms_well_off_their_sites": 1, "over_the_lowest_form_eV": {"r²SCAN": 0.33}}, {"form": "E", "Mo": {"height_A": 1.14, "neighbours_A": {"Rh": [2.44, 2.57, 2.59, 2.62, 2.62, 2.62, 2.66, 2.75, 2.79, 3.1]}, "next_atom_beyond_those_A": 3.66, "Voronoi_volume_A3": 15.1, "from_the_nearest_Rh_site_A": 0.09, "Bader_charge_e": 1.06}, "emptiest_Rh_site_before_it_was_emptied": {"height_A": 1.15, "neighbours_A": {"Rh": [2.46, 2.63, 2.64, 2.64, 2.64, 2.66, 2.66, 2.7, 2.72, 2.78]}, "next_atom_beyond_those_A": 3.42, "Voronoi_volume_A3": 14.5}, "nearest_atom_to_that_site_now_A": 1.55, "Mo_to_that_A": 2.63, "host_atoms_well_off_their_sites": 1, "over_the_lowest_form_eV": {"r²SCAN": 0.35}}, {"form": "F", "Mo": {"height_A": 1.15, "neighbours_A": {"Rh": [2.42, 2.57, 2.58, 2.61, 2.61, 2.62, 2.65, 2.76, 2.84, 3.09]}, "next_atom_beyond_those_A": 3.68, "Voronoi_volume_A3": 15.1, "from_the_nearest_Rh_site_A": 0.09, "Bader_charge_e": 1.06}, "emptiest_Rh_site_before_it_was_emptied": {"height_A": 1.15, "neighbours_A": {"Rh": [2.47, 2.63, 2.64, 2.64, 2.65, 2.66, 2.66, 2.7, 2.72, 2.77]}, "next_atom_beyond_those_A": 3.42, "Voronoi_volume_A3": 14.5}, "nearest_atom_to_that_site_now_A": 1.52, "Mo_to_that_A": 2.62, "host_atoms_well_off_their_sites": 2, "over_the_lowest_form_eV": {"r²SCAN": 0.37}}, {"form": "G", "Mo": {"height_A": 1.15, "neighbours_A": {"Rh": [2.41, 2.56, 2.59, 2.61, 2.62, 2.63, 2.65, 2.71, 2.79]}, "next_atom_beyond_those_A": 3.29, "Voronoi_volume_A3": 15.2, "from_the_nearest_Rh_site_A": 0.03, "Bader_charge_e": 1.06}, "emptiest_Rh_site_before_it_was_emptied": {"height_A": 1.14, "neighbours_A": {"Rh": [2.47, 2.63, 2.64, 2.64, 2.65, 2.66, 2.66, 2.7, 2.73, 2.77]}, "next_atom_beyond_those_A": 3.42, "Voronoi_volume_A3": 14.5}, "nearest_atom_to_that_site_now_A": 2.3, "Mo_to_that_A": 2.67, "over_the_lowest_form_eV": {"r²SCAN": 0.37}}], "lowest_form_over_the_lowest_state_of_Mo_here_eV": {"r²SCAN": 1.28, "PBEsol": 1.43, "RPBE": 1.22}, "main_hops": [{"hop": 1, "between_forms": ["E", "F"], "atoms_that_move_A": [["Mo", 2.55], ["Rh", 1.25], ["Rh", 1.17], ["Rh", 0.89]], "Mo_at_the_top": {"height_A": 0.95, "neighbours_A": {"Rh": [2.45, 2.45, 2.47, 2.47, 2.88, 2.91, 2.93, 2.93, 2.94, 2.97]}, "next_atom_beyond_those_A": 3.57, "Voronoi_volume_A3": 15.6, "Bader_charge_e": 1.08}, "top_over_its_two_ends_eV": {"r²SCAN": [0.56, 0.55]}, "top_over_the_lowest_form_eV": {"r²SCAN": 0.92}}, {"hop": 2, "between_forms": ["D", "G"], "atoms_that_move_A": [["Mo", 2.58], ["Rh", 1.26]], "Mo_at_the_top": {"height_A": 0.93, "neighbours_A": {"Rh": [2.43, 2.45, 2.48, 2.49, 2.74, 2.79, 2.82, 2.94, 3.06]}, "next_atom_beyond_those_A": 3.5, "Voronoi_volume_A3": 15.8, "Bader_charge_e": 1.09}, "top_over_its_two_ends_eV": {"r²SCAN": [0.62, 0.58]}, "top_over_the_lowest_form_eV": {"r²SCAN": 0.95}}], "lowest_route_along_[310]": {"hops_in_a_repeat": 14, "repeat_A": {"[310]": 6.01, "[-130]": 0.0}, "highest_hop": 1, "migration_barrier_eV": {"r²SCAN": 0.92, "PBEsol": 0.89, "RPBE": 0.8}}, "lowest_route_along_[-130]": {"hops_in_a_repeat": 14, "repeat_A": {"[310]": 0.0, "[-130]": 6.01}, "highest_hop": 2, "migration_barrier_eV": {"r²SCAN": 0.95, "PBEsol": 0.95, "RPBE": 0.84}}}, {"defect": "Mo as an interstitial, or on a site beside an interstitial Rh atom", "searched": {"PET-MAD": {"starts": 257, "forms": 207, "paths": 1167}, "r²SCAN": {"forms": 21, "paths": 14, "further_tops_looked_at": 13}}, "forms": [{"form": "A", "Mo": {"height_A": 3.02, "neighbours_A": {"Rh": [2.59, 2.6, 2.62, 2.65, 2.65, 2.66, 2.66, 2.67, 2.69, 2.7, 2.71, 2.78]}, "next_atom_beyond_those_A": 3.71, "Voronoi_volume_A3": 13.3, "from_the_nearest_Rh_site_A": 0.1, "Bader_charge_e": 1.1}, "Rh_atom_farthest_off_a_site": {"height_A": 0.68, "neighbours_A": {"Rh": [2.52, 2.55, 2.56, 2.65, 2.65, 2.66, 2.68, 2.7, 2.72, 2.76, 2.83]}, "next_atom_beyond_those_A": 3.63, "Voronoi_volume_A3": 13.9, "from_the_nearest_Rh_site_A": 1.24}, "Mo_to_that_A": 3.71, "host_atoms_well_off_their_sites": 6, "over_the_lowest_form_eV": {"r²SCAN": 0.0}}, {"form": "B", "Mo": {"height_A": 1.07, "neighbours_A": {"Rh": [2.56, 2.59, 2.64, 2.66, 2.68, 2.69, 2.7, 2.7, 2.72, 2.72, 2.74]}, "next_atom_beyond_those_A": 3.35, "Voronoi_volume_A3": 14.2, "from_the_nearest_Rh_site_A": 0.08, "Bader_charge_e": 1.09}, "Rh_atom_farthest_off_a_site": {"height_A": 0.67, "neighbours_A": {"Rh": [2.53, 2.56, 2.57, 2.65, 2.65, 2.66, 2.67, 2.7, 2.71, 2.76, 2.84]}, "next_atom_beyond_those_A": 3.62, "Voronoi_volume_A3": 14.0, "from_the_nearest_Rh_site_A": 1.26}, "Mo_to_that_A": 4.58, "host_atoms_well_off_their_sites": 6, "over_the_lowest_form_eV": {"r²SCAN": 0.1}}, {"form": "C", "Mo": {"height_A": 0.95, "neighbours_A": {"Rh": [2.3, 2.41, 2.41, 2.54, 2.54, 2.67, 2.68, 2.82, 2.82]}, "next_atom_beyond_those_A": 3.31, "Voronoi_volume_A3": 13.4, "from_the_nearest_Rh_site_A": 1.25, "Bader_charge_e": 1.07}, "Rh_atom_farthest_off_a_site": {"height_A": 0.68, "neighbours_A": {"Rh": [2.52, 2.55, 2.57, 2.65, 2.66, 2.68, 2.69, 2.73, 2.73, 2.82], "Mo": [2.67]}, "next_atom_beyond_those_A": 3.61, "Voronoi_volume_A3": 13.9, "from_the_nearest_Rh_site_A": 1.26}, "Mo_to_that_A": 2.67, "host_atoms_well_off_their_sites": 5, "over_the_lowest_form_eV": {"r²SCAN": 0.13}}, {"form": "D", "Mo": {"height_A": 0.82, "neighbours_A": {"Rh": [2.45, 2.54, 2.59, 2.6, 2.64, 2.7, 2.74, 2.82, 2.86, 2.88, 2.89, 2.98]}, "next_atom_beyond_those_A": 3.33, "Voronoi_volume_A3": 14.3, "from_the_nearest_Rh_site_A": 0.34, "Bader_charge_e": 1.06}, "Rh_atom_farthest_off_a_site": {"height_A": 0.5, "neighbours_A": {"Rh": [2.39, 2.44, 2.44, 2.55, 2.55, 2.56, 2.58, 2.6, 2.62]}, "next_atom_beyond_those_A": 3.2, "Voronoi_volume_A3": 12.9, "from_the_nearest_Rh_site_A": 1.42}, "Mo_to_that_A": 4.11, "host_atoms_well_off_their_sites": 2, "over_the_lowest_form_eV": {"r²SCAN": 0.65}}, {"form": "E", "Mo": {"height_A": 0.94, "neighbours_A": {"Rh": [2.49, 2.55, 2.58, 2.62, 2.68, 2.71, 2.72, 2.88, 2.89, 2.91, 2.98, 3.03]}, "next_atom_beyond_those_A": 3.27, "Voronoi_volume_A3": 14.6, "from_the_nearest_Rh_site_A": 0.2, "Bader_charge_e": 1.05}, "Rh_atom_farthest_off_a_site": {"height_A": 0.52, "neighbours_A": {"Rh": [2.4, 2.47, 2.49, 2.55, 2.55, 2.57, 2.57, 2.65], "Mo": [2.55]}, "next_atom_beyond_those_A": 3.18, "Voronoi_volume_A3": 13.0, "from_the_nearest_Rh_site_A": 1.46}, "Mo_to_that_A": 2.55, "host_atoms_well_off_their_sites": 3, "over_the_lowest_form_eV": {"r²SCAN": 0.73}}], "lowest_form_over_the_lowest_state_of_Mo_here_eV": {"r²SCAN": 1.78, "PBEsol": 1.9, "RPBE": 1.59}, "main_hops": [{"hop": 1, "between_forms": ["C", "E"], "atoms_that_move_A": [["Rh", 1.49], ["Mo", 1.07], ["Rh", 0.94], ["Rh", 0.81]], "Mo_at_the_top": {"height_A": 0.92, "neighbours_A": {"Rh": [2.39, 2.52, 2.55, 2.55, 2.59, 2.7, 2.81, 2.9, 2.94, 2.98, 3.04]}, "next_atom_beyond_those_A": 3.23, "Voronoi_volume_A3": 14.4, "Bader_charge_e": 1.06}, "top_over_its_two_ends_eV": {"r²SCAN": [0.66, 0.06]}, "top_over_the_lowest_form_eV": {"r²SCAN": 0.79}}, {"hop": 2, "between_forms": ["one that isn't listed", "one that isn't listed"], "atoms_that_move_A": [["Rh", 1.35], ["Rh", 1.01], ["Rh", 0.92], ["Rh", 0.87]], "Rh_at_the_top": {"height_A": 0.81, "neighbours_A": {"Rh": [2.41, 2.42, 2.46, 2.48, 2.59, 2.59, 2.63, 2.87]}, "next_atom_beyond_those_A": 3.21, "Voronoi_volume_A3": 13.9, "Bader_charge_e": -0.01}, "top_over_the_lowest_form_eV": {"r²SCAN": 0.83}}, {"hop": 3, "between_forms": ["one that isn't listed", "one that isn't listed"], "atoms_that_move_A": [["Rh", 1.55], ["Rh", 1.48], ["Rh", 0.9], ["Rh", 0.87]], "Rh_at_the_top": {"height_A": 1.09, "neighbours_A": {"Rh": [2.41, 2.42, 2.46, 2.48, 2.59, 2.59, 2.63, 2.89]}, "next_atom_beyond_those_A": 3.18, "Voronoi_volume_A3": 13.9, "Bader_charge_e": -0.01}, "top_over_the_lowest_form_eV": {"r²SCAN": 0.84}}, {"hop": 4, "between_forms": ["D", "E"], "atoms_that_move_A": [["Rh", 1.03], ["Rh", 0.97]], "Rh_at_the_top": {"height_A": 1.11, "neighbours_A": {"Rh": [2.37, 2.45, 2.48, 2.49, 2.63, 2.8], "Mo": [2.43]}, "next_atom_beyond_those_A": 3.06, "Voronoi_volume_A3": 14.0, "Bader_charge_e": -0.13}, "top_over_its_two_ends_eV": {"r²SCAN": [0.19, 0.12]}, "top_over_the_lowest_form_eV": {"r²SCAN": 0.84}}, {"hop": 5, "between_forms": ["one that isn't listed", "one that isn't listed"], "atoms_that_move_A": [["Rh", 1.03], ["Rh", 0.98], ["Rh", 0.8]], "Rh_at_the_top": {"height_A": 0.8, "neighbours_A": {"Rh": [2.36, 2.45, 2.47, 2.49, 2.63, 2.79], "Mo": [2.43]}, "next_atom_beyond_those_A": 3.06, "Voronoi_volume_A3": 14.0, "Bader_charge_e": -0.13}, "top_over_the_lowest_form_eV": {"r²SCAN": 0.86}}], "lowest_route_along_[310]": {"hops_in_a_repeat": 17, "repeat_A": {"[310]": 6.01, "[-130]": 6.01}, "highest_hop": 5, "migration_barrier_eV": {"r²SCAN": 0.86, "PBEsol": 0.84, "RPBE": 0.77}}, "lowest_route_along_[-130]": {"hops_in_a_repeat": 17, "repeat_A": {"[310]": 6.01, "[-130]": 6.01}, "highest_hop": 5, "migration_barrier_eV": {"r²SCAN": 0.86, "PBEsol": 0.84, "RPBE": 0.77}}}], "result": {"in the perfect crystal": {"carried_in_r²SCAN_by": "Mo in place of Rh, with one Rh vacancy", "activation_energy_eV": {"r²SCAN": 3.93, "PBEsol": 4.23, "RPBE": 3.68}}, "along [310]": {"carried_in_r²SCAN_by": "Mo in place of Rh, with one Rh vacancy", "activation_energy_eV": {"r²SCAN": 2.2, "PBEsol": 2.32, "RPBE": 2.02}}, "along [-130]": {"carried_in_r²SCAN_by": "Mo in place of Rh, with one Rh vacancy", "activation_energy_eV": {"r²SCAN": 2.24, "PBEsol": 2.38, "RPBE": 2.06}}, "segregation_energy_eV_negative_if_bound": {"r²SCAN": -0.16, "PBEsol": -0.17, "RPBE": -0.15}, "easiest_top_over_the_lowest_state_in_the_perfect_crystal_eV": {"r²SCAN": 2.04, "PBEsol": 2.15, "RPBE": 1.87}, "easiest_direction_less_the_perfect_crystal_eV": {"r²SCAN": -1.73, "PBEsol": -1.91, "RPBE": -1.67}, "agreement": "The methods agree on the sign. In r²SCAN, PBEsol and RPBE the activation energy is lower along the boundary. They span 0.24 eV, or 13% of the largest.", "with_the_segregation_energy_counted": {"about": "That difference plus the segregation energy is the change in the activation energy of the flux of Mo, while it's dilute and in equilibrium with the perfect crystal. A strongly bound one soon fills its sites, and then gains less.", "easiest_direction_less_the_perfect_crystal_eV": {"r²SCAN": -1.89, "PBEsol": -2.08, "RPBE": -1.81}, "agreement": "The methods agree on the sign. In r²SCAN, PBEsol and RPBE that flux has a lower activation energy along the boundary. They span 0.27 eV, or 13% of the largest."}, "log10_rates": {"about": "The common logarithm of (kT/h) exp(−E/kT), per second, with that activation energy as E. The prefactor is assumed, and entropies and correlation are left out, so it may be off by a few powers of ten.", "at_100_C": {"easiest direction": {"r²SCAN": -16.8, "PBEsol": -18.4, "RPBE": -14.4, "spread": 4.0}, "perfect crystal": {"r²SCAN": -40.2, "PBEsol": -44.2, "RPBE": -36.8, "spread": 7.4}}, "at_400_C": {"easiest direction": {"r²SCAN": -3.3, "PBEsol": -4.2, "RPBE": -2.0, "spread": 2.2}, "perfect crystal": {"r²SCAN": -16.3, "PBEsol": -18.5, "RPBE": -14.4, "spread": 4.1}}}}, "structures": {"of": "Mo in place of Rh, with one Rh vacancy, at the boundary, relaxed in r²SCAN", "cell_A": [[6.0093, 6.0093, 0.0], [-6.0093, 6.0093, 0.0], [-1.7949, 2.9904, 29.013]], "boundary_at_z_A": 14.51, "symbols": "Rh Rh Rh Rh Rh Rh Rh Rh Rh Rh Rh Rh Rh Rh Rh Rh Rh Rh Rh Rh Rh Rh Rh Rh Rh Rh Rh Rh Rh Rh Rh Rh Rh Rh Rh Rh Rh Rh Rh Rh Rh Rh Rh Rh Rh Rh Rh Rh Rh Rh Rh Rh Rh Rh Rh Rh Rh Rh Rh Rh Rh Rh Rh Rh Rh Rh Rh Rh Rh Rh Rh Rh Rh Rh Rh Rh Rh Rh Rh Rh Rh Rh Rh Rh Rh Rh Rh Rh Rh Rh Rh Rh Rh Rh Rh Rh Rh Rh Rh Rh Rh Rh Rh Rh Rh Rh Rh Rh Rh Rh Rh Rh Rh Rh Rh Rh Rh Rh Rh Rh Rh Rh Rh Rh Rh Rh Rh Rh Rh Rh Rh Rh Rh Rh Rh Rh Rh Rh Rh Rh Rh Rh Rh Rh Rh Rh Rh Rh Mo", "lowest_form_A": [[1.2, 3.61, 0.05], [4.21, 0.6, 1.85], [1.78, 5.39, 2.1], [0.62, 1.82, 2.1], [5.42, 4.19, 2.1], [2.99, 3.03, 2.1], [1.83, 5.38, 28.81], [4.2, 4.18, 28.82], [0.62, 3.02, 28.82], [2.99, 7.82, 28.82], [1.2, 9.62, 0.05], [4.21, 6.61, 1.85], [1.78, 11.4, 2.1], [0.62, 7.83, 2.1], [5.42, 10.2, 2.1], [2.99, 9.04, 2.1], [1.83, 11.4, 28.81], [4.2, 10.19, 28.82], [0.62, 9.03, 28.82], [2.99, 13.83, 28.82], [4.8, 2.42, 3.92], [3.6, 4.84, 3.92], [2.41, 1.22, 3.92], [-0.02, 6.04, 3.92], [1.2, 3.63, 3.96], [5.39, 4.26, 5.84], [0.58, 1.84, 5.84], [3.0, 3.05, 5.84], [4.19, 6.65, 5.84], [1.79, 5.46, 5.84], [4.78, 2.47, 7.75], [-0.02, 6.07, 7.74], [2.39, 1.27, 7.74], [3.58, 4.88, 7.75], [1.18, 3.67, 7.75], [4.18, 6.69, 9.65], [1.77, 5.49, 9.66], [0.58, 1.89, 9.66], [5.38, 4.29, 9.64], [2.97, 3.09, 9.66], [4.76, 2.52, 11.54], [-0.04, 6.1, 11.57], [2.39, 7.33, 11.51], [3.55, 4.89, 11.57], [1.17, 3.72, 11.59], [2.95, 3.12, 13.77], [0.52, 1.95, 13.38], [4.19, 6.75, 13.39], [1.76, 5.56, 13.46], [4.88, 2.31, 15.48], [1.24, 7.0, 15.62], [3.48, 5.45, 15.45], [-0.71, 4.42, 13.73], [-0.56, 6.47, 17.44], [0.64, 2.9, 17.54], [4.24, 4.04, 17.46], [3.06, 7.63, 17.39], [1.81, 5.21, 17.45], [2.45, 3.49, 19.37], [0.02, 4.7, 19.37], [3.65, 5.91, 19.34], [-1.19, 2.27, 19.35], [1.24, 7.1, 19.36], [4.24, 4.11, 21.26], [3.04, 7.72, 21.26], [0.62, 2.92, 21.26], [1.84, 5.32, 21.26], [-0.56, 6.52, 21.28], [-1.18, 2.33, 23.17], [2.43, 3.53, 23.16], [0.03, 4.74, 23.17], [1.23, 7.15, 23.17], [3.63, 5.93, 23.17], [-0.58, 6.56, 25.07], [3.03, 7.75, 25.08], [4.23, 4.15, 25.07], [0.61, 2.95, 25.07], [1.82, 5.36, 25.07], [2.41, 3.58, 26.95], [3.63, 5.98, 26.99], [0.01, 4.79, 26.99], [1.2, 7.18, 26.99], [-1.19, 8.37, 26.99], [4.8, 8.42, 3.92], [3.6, 10.85, 3.92], [2.41, 7.23, 3.92], [-0.02, 12.04, 3.92], [1.2, 9.64, 3.96], [5.39, 10.26, 5.84], [0.58, 7.85, 5.84], [3.0, 9.06, 5.84], [4.19, 12.66, 5.84], [1.8, 11.47, 5.84], [4.79, 8.47, 7.75], [-0.01, 12.08, 7.75], [2.38, 7.28, 7.75], [3.58, 10.88, 7.75], [1.18, 9.68, 7.75], [4.17, 12.7, 9.65], [1.76, 11.52, 9.65], [0.58, 7.89, 9.65], [5.39, 10.32, 9.65], [2.98, 9.12, 9.64], [4.79, 8.54, 11.53], [-0.04, 12.11, 11.55], [2.37, 13.34, 11.59], [3.57, 10.93, 11.55], [1.17, 9.73, 11.56], [3.0, 9.1, 13.34], [-0.67, 10.31, 13.38], [0.56, 7.94, 13.38], [4.18, 12.78, 13.37], [1.77, 11.51, 13.56], [4.89, 8.36, 15.45], [1.38, 13.18, 15.61], [3.68, 11.82, 15.6], [0.08, 10.73, 15.67], [2.42, 9.49, 15.68], [-0.58, 12.51, 17.42], [0.63, 8.87, 17.45], [4.27, 10.09, 17.44], [3.09, 13.72, 17.46], [1.86, 11.33, 17.48], [2.45, 9.49, 19.35], [0.03, 10.71, 19.35], [3.66, 11.92, 19.36], [-1.16, 8.3, 19.38], [1.24, 13.09, 19.37], [4.23, 10.13, 21.26], [3.03, 13.72, 21.27], [0.64, 8.92, 21.26], [1.82, 11.32, 21.26], [-0.57, 12.52, 21.27], [-1.18, 8.34, 23.17], [2.43, 9.54, 23.17], [0.03, 10.74, 23.17], [1.22, 13.15, 23.17], [3.63, 11.94, 23.17], [-0.58, 12.57, 25.07], [3.02, 13.76, 25.07], [4.23, 10.17, 25.07], [0.61, 8.96, 25.08], [1.82, 11.38, 25.07], [2.42, 9.59, 26.95], [3.63, 11.99, 26.99], [0.01, 10.8, 26.99], [1.2, 13.19, 26.99], [-1.19, 14.38, 27.0], [1.13, 3.86, 15.28]], "top_of_the_easiest_route_A": [[1.2, 3.61, 0.05], [4.21, 0.6, 1.85], [1.78, 5.39, 2.1], [0.62, 1.82, 2.1], [5.42, 4.19, 2.1], [2.99, 3.03, 2.1], [1.83, 5.38, 28.81], [4.2, 4.18, 28.82], [0.62, 3.02, 28.82], [2.99, 7.82, 28.82], [1.2, 9.62, 0.05], [4.21, 6.61, 1.85], [1.78, 11.4, 2.1], [0.62, 7.83, 2.1], [5.42, 10.2, 2.1], [2.99, 9.04, 2.1], [1.83, 11.4, 28.81], [4.2, 10.19, 28.82], [0.62, 9.03, 28.82], [2.99, 13.83, 28.82], [4.8, 2.39, 3.92], [3.61, 4.82, 3.92], [2.42, 1.2, 3.92], [-0.01, 6.01, 3.92], [1.2, 3.61, 3.96], [5.4, 4.2, 5.83], [0.6, 1.8, 5.84], [3.01, 3.0, 5.84], [4.21, 6.61, 5.83], [1.8, 5.42, 5.84], [4.84, 2.4, 7.74], [-0.0, 6.0, 7.74], [2.42, 1.21, 7.74], [3.59, 4.81, 7.73], [1.18, 3.6, 7.74], [4.2, 6.62, 9.62], [1.78, 5.45, 9.63], [0.6, 1.8, 9.61], [5.42, 4.2, 9.62], [3.01, 3.01, 9.61], [4.78, 2.5, 11.56], [0.0, 6.02, 11.6], [2.41, 7.16, 11.61], [3.59, 4.83, 11.44], [1.21, 3.6, 11.48], [-0.55, 4.08, 13.38], [5.4, 6.71, 13.72], [1.83, 5.33, 13.55], [4.85, 2.32, 15.5], [1.24, 7.18, 15.64], [3.6, 6.02, 15.5], [0.02, 4.82, 15.66], [2.42, 3.59, 15.6], [-0.59, 6.61, 17.48], [0.6, 3.0, 17.48], [4.23, 4.21, 17.45], [3.02, 7.8, 17.45], [1.83, 5.42, 17.49], [2.41, 3.59, 19.37], [0.0, 4.79, 19.38], [3.61, 6.0, 19.38], [-1.2, 2.38, 19.37], [1.21, 7.21, 19.38], [4.2, 4.2, 21.28], [3.01, 7.8, 21.28], [0.61, 3.0, 21.27], [1.81, 5.41, 21.27], [-0.6, 6.6, 21.28], [-1.2, 2.4, 23.18], [2.41, 3.6, 23.18], [0.01, 4.8, 23.18], [1.2, 7.21, 23.18], [3.61, 6.0, 23.18], [-0.6, 6.6, 25.08], [3.01, 7.8, 25.08], [4.22, 4.2, 25.08], [0.6, 3.0, 25.08], [1.8, 5.41, 25.08], [2.41, 3.6, 26.96], [3.62, 6.01, 27.0], [0.0, 4.81, 27.0], [1.19, 7.2, 27.0], [-1.19, 8.39, 27.0], [4.8, 8.4, 3.92], [3.61, 10.83, 3.92], [2.42, 7.21, 3.92], [-0.01, 12.02, 3.92], [1.2, 9.62, 3.95], [5.4, 10.22, 5.83], [0.6, 7.8, 5.83], [3.01, 9.01, 5.83], [4.2, 12.62, 5.83], [1.81, 11.42, 5.84], [4.79, 8.42, 7.74], [0.01, 12.01, 7.73], [2.4, 7.22, 7.74], [3.6, 10.82, 7.74], [1.21, 9.61, 7.74], [4.22, 12.6, 9.65], [1.82, 11.38, 9.63], [0.6, 7.82, 9.68], [5.39, 10.23, 9.65], [3.01, 9.01, 9.68], [4.84, 8.31, 11.57], [0.02, 12.0, 11.44], [2.4, 13.23, 11.47], [3.61, 10.81, 11.6], [1.2, 9.66, 11.6], [3.06, 8.94, 13.36], [-1.79, 10.1, 13.72], [0.54, 7.9, 13.36], [4.16, 12.74, 13.38], [1.78, 11.49, 13.55], [4.77, 8.48, 15.5], [1.19, 13.22, 15.6], [3.59, 11.99, 15.66], [0.01, 10.8, 15.5], [2.38, 9.64, 15.64], [-0.62, 12.61, 17.45], [0.59, 9.01, 17.45], [4.2, 10.2, 17.49], [3.01, 13.81, 17.48], [1.78, 11.4, 17.49], [2.4, 9.6, 19.38], [-0.0, 10.81, 19.38], [3.61, 12.02, 19.38], [-1.19, 8.42, 19.37], [1.2, 13.22, 19.37], [4.21, 10.21, 21.27], [3.0, 13.81, 21.27], [0.6, 9.01, 21.28], [1.8, 11.41, 21.27], [-0.59, 12.61, 21.28], [-1.21, 8.4, 23.18], [2.41, 9.61, 23.18], [0.01, 10.81, 23.18], [1.21, 13.22, 23.18], [3.61, 12.01, 23.18], [-0.6, 12.61, 25.08], [3.01, 13.81, 25.08], [4.22, 10.21, 25.08], [0.6, 9.0, 25.08], [1.8, 11.42, 25.08], [2.41, 9.61, 26.96], [3.62, 12.02, 27.0], [0.0, 10.82, 27.0], [1.19, 13.21, 27.0], [-1.19, 14.4, 27.0], [1.82, 2.4, 13.55]]}, "run_times": ["search for forms and paths on the learned potential PET-MAD, 26 runs (107 to 151 atoms): 2 to 2,682 s each on 8 vCPUs (AMD EPYC, Intel Xeon).", "search for forms and paths on the learned potential PET-MAD, 2 runs (149 to 151 atoms): 3,886 to 5,719 s each on 16 vCPUs (AMD EPYC, Intel Xeon).", "force constants on the learned potential PET-MAD, from which DFT's optimiser starts, 30 runs (149 to 151 atoms): 39 to 290 s each on 8 vCPUs (AMD EPYC, Intel Xeon).", "r²SCAN relaxations of forms, paths and saddles in the DFT code, 37 runs (149 to 151 atoms): 11 to 140 s each on one H100.", "r²SCAN single point, with a search for lower electronic states, in the DFT code, 25 runs (107 to 151 atoms): 35 to 86 s each on one H100.", "PBEsol stresses of the perfect crystal, for its lattice, in the DFT code (1 atoms): 6 s on 16 vCPUs (AMD EPYC).", "PBEsol single point, with a search for lower electronic states, in the DFT code, 8 runs (149 to 151 atoms): 29 to 40 s each on one H100.", "RPBE stresses of the perfect crystal, for its lattice, in the DFT code (1 atoms): 5 s on 16 vCPUs (AMD EPYC).", "RPBE single point, with a search for lower electronic states, in the DFT code, 8 runs (149 to 151 atoms): 28 to 33 s each on one H100.", "r²SCAN single point, with a search for lower electronic states, in the DFT code, 2 runs (108 to 150 atoms): 39 to 83 s each on one H200.", "PBEsol single point, with a search for lower electronic states, in the DFT code (150 atoms): 30 s on one H200.", "RPBE single point, with a search for lower electronic states, in the DFT code (150 atoms): 29 s on one H200.", "r²SCAN relaxations of forms, paths and saddles in the DFT code, 6 runs (107 to 108 atoms): 192 to 526 s each on 8 vCPUs (AMD EPYC, AMD EPYC 9755).", "PBEsol single point, with a search for lower electronic states, in the DFT code, 5 runs (107 to 108 atoms): 139 to 421 s each on 8 vCPUs (AMD EPYC, AMD EPYC 9755).", "RPBE single point, with a search for lower electronic states, in the DFT code, 5 runs (107 to 108 atoms): 259 to 477 s each on 8 vCPUs (AMD EPYC, AMD EPYC 9755, Intel Xeon 6975P-C)."]}